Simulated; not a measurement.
{"material": "P6/mmm SrPd₅(11-21) on Cmc2₁ Si₂N₂O(110)", "family": "metals on semiconductors and insulators", "design": {"substrate": "Si2N2O", "film": "SrPd5", "fit": 1}, "method": "One abrupt interface between two stoichiometric slabs in vacuum, at 0 K, with the film strained to the substrate. Indices are on the axes of each space group's standard setting. Each crystal was relaxed beforehand in r²SCAN+rVV10 in VASP. The learned potential PET-MAD ranked its faces and endings, and with D3 chose the arrangement, and but for magnetic metals and some other magnets set the film's thinning and inner displacements and each slab's far face, which DFT holds as they are. r²SCAN+rVV10 in our DFT code (PAW, 480 eV, dipole correction) relaxed up to 6 Å on each side of the interface, and the same atoms of each slab alone, for up to three pairs of endings. The values are those of the pair with the highest work of separation less the cost of its two cuts, which is the potential's less what the bare slabs gain in DFT. Band edges are those of the unstrained bulk crystals in HSE06, plus any spin–orbit shift from r²SCAN in VASP, lined up by the atoms' potentials in each slab's middle, and followed to the interface along any field there.", "check_against_measurements": {"summary": "The barriers were compared with published measurements on 249 pairs, whatever face was measured and with a pair's two barriers related by its measured gap, and were 0.45 eV off for electrons and 0.53 for holes (root mean square), with the largest misses on wide gaps. Their differences between two substrates under one metal beat predicting none, though for electrons only narrowly without the gaps of over 5 eV, but those between two metals on one substrate didn't: they were 0.44 eV off against 0.38, though 70% of those measured at 0.2 eV or more had the right sign. The works were compared with those of 62 pairs, mostly from liquid drops on ceramics or glass and then raised by 28% (the median by which the solid metals' calculated surface energies exceed their liquids' measured surface tensions), and were 0.76 J/m² too high on average, most of all on nitrides, SiC and diamond, and their differences were worse than predicting none (1.04 against 0.54 J/m²). The dipole is unchecked. Where two metals' barriers were calculated to differ by 0.65 eV or more, the measured difference was typically a third of that, so a ranking of metals is the calculation's, and may not hold in real contacts. The 25 electron barriers that were calculated at 0.6 eV or less, with 1.5 eV or more for holes, were 0.5 eV too low on average. About a fifth of the library was added after this comparison: most of its magnets, ordered alloys and semimetals, every crystal of over 24 atoms, and those with Pr, Nd or a noble gas. Eleven electron barriers with those metals, seven of them Cr's, were then 0.77 eV off, or 0.43 without Cr on BN, which was 2.2 eV too low. Three more were stopped unfinished.", "properties": {"electron barrier": {"bar": "missed, with an error in a change of substrate of 0.63 eV, against a bar of 0.40 and 1.31 for predicting no change", "least_change_taken_as_resolved": "0.65 eV"}, "hole barrier": {"bar": "missed, with an error in a change of substrate of 0.80 eV, against a bar of 0.40 and 1.71 for predicting no change", "least_change_taken_as_resolved": "0.8 eV"}}, "failed": {"a barrier's change between two metals on one substrate": "an error of 0.44 eV, against a bar of 0.40 and 0.38 for predicting no change", "work of separation": "an error in a change of 1.04 J/m², against a bar of 0.45 and 0.54 for predicting no change"}}, "known_limit": "Against measurements of liquid metals on crystals with a gap, this method's works of separation did worse than predicting no change. They are those of ideal, clean faces, and can be many times the measured ones, above all on diamond, SiC and nitrides.", "warnings": ["Nothing tests how far the two crystals would react in time, or whether this interface could be grown. Other faces, endings or oxygen contents can give very different values."], "substrate": {"formula": "Si2N2O", "space_group": "Cmc2_1", "lattice_lengths_A": [8.874, 5.489, 4.849], "face": "(110)", "cells_in_the_ending": 1, "outer_planes_before_relaxing": "SiN, O at 0.6 Å, N at 1.2 Å, Si₂ at 1.6 Å", "on_the_relaxed_bare_face": "each element's outermost atom lies at a depth of 0.0 Å for N, 0.4 Å for Si and 0.5 Å for O", "hse06_gap_eV": 6.65, "r2scan_rvv10_gap_without_spin_orbit_coupling_eV": 5.54, "spin_orbit_coupling_included": false, "bare_ionisation_energy_eV": 7.83, "bare_electron_affinity_eV": 1.18}, "film": {"formula": "SrPd5", "space_group": "P6/mmm", "lattice_lengths_A": [5.387, 5.387, 4.39], "face": "(11-21)", "cells_in_the_ending": 1, "outer_planes_before_relaxing": "SrPd₄, Pd at 1.1 Å, SrPd₄ at 2.3 Å", "on_the_relaxed_bare_face": "each element's outermost atom lies at a depth of 0.0 Å for Pd and 0.1 Å for Sr", "note": "The lattice lengths are the unstrained crystal's, and the bare levels the strained film's.", "bare_work_function_eV": 4.07}, "fit": "1 cell of SrPd₅(11-21) on 2 of Si₂N₂O(110), with [1-213] along [1-12], in 50.6 Å² and 116 atoms; the film is strained by +3.9% and +1.3% in the plane and −2.1% along its normal", "values": {"electron_barrier_eV": 4.08, "hole_barrier_eV": 2.57, "work_of_separation_J_per_m2": 2.28, "shortest_distance_across_A": 2.13, "interface_dipole_eV": -1.18}, "standard_errors": {}, "definitions": {"electron_barrier_eV": "The substrate's conduction edge less the Fermi level.", "hole_barrier_eV": "The Fermi level less the substrate's valence edge.", "work_of_separation_J_per_m2": "The energy to part the interface into two relaxed slabs, with the film still strained.", "shortest_distance_across_A": "The shortest distance between an atom of the substrate and one of the film.", "interface_dipole_eV": "How far joining raises the film's levels against the substrate's, from where a common vacuum level puts them."}, "search": ["the learned potential PET-MAD, with D3's dispersion, relaxed 32 placings of 2 pairs of endings, and has a work of separation of 2.33 J/m² for this one", "Si₂N₂O ends, before relaxing and in one cell of its face, in SiN, O at 0.6 Å, N at 1.2 Å, Si₂ at 1.6 Å", "SrPd₅ ends, before relaxing and in one cell of its face, in SrPd₄, Pd at 1.1 Å, SrPd₄ at 2.3 Å"], "other_endings": ["in the same DFT with SrPd₅ ending in Pd, SrPd₄ at 1.1 Å, Pd at 2.3 Å, which ranks 0.31 J/m² behind: electron barrier 4.27 eV, hole barrier 2.39 eV, dipole −0.95 eV and work of separation 1.98 J/m², with a bare work function of 4.49 eV for SrPd₅ and Pd–N nearest across (its joined cell's furthest atom, of Sr, moved 1.05 Å)"], "bonding": "shortest distance across 2.13 Å (Pd–N, the film's atom first); contacts within 1.17 times their covalent radii and 0.7 Å of both atoms' shortest: Pd–N 5.9 per nm² at 2.13–2.24 Å, Pd–Si 5.9 per nm² at 2.31–2.63 Å, Sr–O 2.0 per nm² at 2.63 Å, Sr–N 2.0 per nm² at 2.72 Å", "structure": {"cell_A": [[4.849, 5.217, 0.0], [-4.849, 5.217, 0.0], [0.0, 0.0, 44.8]], "symbols": "N Si O N Si Si N O Si N N Si O N Si Si N O Si N N Si O N Si Si N O Si N N Si O N Si Si N O Si N N Si O N Si Si N O Si N N Si O N Si Si N O Si N N Si O N Si Si N O Si N N Si O N Si Si N O Si N Pd Sr Pd Pd Pd Pd Pd Sr Pd Pd Pd Pd Pd Sr Pd Pd Pd Pd Pd Sr Pd Pd Pd Pd Pd Sr Pd Pd Pd Pd Pd Sr Pd Pd Pd Pd", "substrate_atoms": 80, "positions_from_the_learned_potential_A": [[0.73, 2.26, 7.1], [2.23, 2.62, 7.51], [2.81, 4.1, 7.62], [-1.67, 6.68, 8.26], [0.03, 6.9, 8.5], [2.43, 5.22, 8.78], [-4.1, 5.41, 9.07], [0.22, 2.77, 9.73], [-0.0, 9.53, 10.18], [3.17, 4.71, 10.24], [0.75, 4.51, 11.72], [2.42, 4.88, 11.79], [-2.17, 6.39, 12.32], [3.17, 3.77, 12.88], [-0.0, 9.22, 13.19], [-2.43, 7.55, 13.43], [0.75, 2.56, 13.75], [0.25, 5.16, 14.31], [-0.0, 6.67, 14.84], [-1.68, 7.06, 14.91], [0.75, 1.61, 16.38], [-2.43, 7.21, 16.45], [2.68, 3.5, 16.98], [-1.68, 6.1, 17.54], [-0.0, 6.34, 17.86], [2.42, 4.66, 18.1], [0.75, 4.89, 18.41], [0.25, 2.27, 18.98], [0.0, 9.0, 19.52], [3.18, 4.19, 19.58], [0.76, 3.89, 21.01], [2.42, 4.29, 21.13], [-2.14, 5.77, 21.68], [-1.66, 8.38, 22.18], [-0.01, 8.65, 22.53], [-2.38, 6.94, 22.79], [0.77, 1.93, 23.03], [0.24, 4.55, 23.51], [0.01, 6.01, 24.14], [-1.59, 6.57, 24.27], [0.73, 7.48, 7.1], [2.23, 7.84, 7.51], [-2.03, 4.1, 7.62], [3.18, 6.68, 8.26], [0.03, 1.68, 8.5], [-2.42, 5.22, 8.78], [0.75, 5.41, 9.07], [0.22, 7.99, 9.73], [-0.0, 4.31, 10.18], [-1.68, 4.71, 10.24], [-4.1, 4.51, 11.72], [-2.43, 4.88, 11.79], [2.68, 6.39, 12.32], [-1.68, 3.77, 12.88], [-0.0, 4.01, 13.19], [2.42, 7.55, 13.43], [0.75, 7.78, 13.75], [-4.59, 5.16, 14.31], [-0.0, 1.45, 14.84], [-1.68, 1.84, 14.91], [0.75, 6.82, 16.38], [2.42, 7.21, 16.45], [-2.17, 3.5, 16.98], [3.17, 6.1, 17.54], [-0.0, 1.12, 17.86], [-2.43, 4.66, 18.1], [-4.1, 4.89, 18.41], [0.25, 7.49, 18.98], [-0.0, 3.78, 19.49], [-1.68, 4.16, 19.57], [0.75, 9.15, 21.07], [-2.41, 4.27, 21.12], [2.65, 5.76, 21.78], [-1.67, 3.14, 22.18], [0.01, 3.35, 22.45], [2.45, 6.95, 22.87], [0.77, 7.23, 23.13], [0.09, 9.8, 23.73], [0.07, 0.97, 24.3], [3.22, 6.56, 24.39], [-0.68, 3.2, 37.7], [-0.68, 6.24, 36.92], [0.89, 1.22, 36.9], [2.6, 6.44, 36.9], [1.76, 3.82, 36.98], [-3.11, 3.82, 36.98], [-0.68, 9.67, 35.87], [-0.68, 2.53, 34.64], [0.94, 7.77, 34.76], [-2.3, 7.77, 34.76], [-3.1, 5.18, 34.71], [1.75, 5.18, 34.71], [-0.68, 5.93, 33.59], [-0.68, 9.24, 32.49], [0.94, 4.02, 32.49], [-2.3, 4.02, 32.49], [1.74, 6.63, 32.49], [-3.11, 6.63, 32.49], [-0.68, 2.13, 31.37], [-0.68, 5.49, 30.26], [-3.88, 5.44, 30.24], [2.53, 5.45, 30.27], [1.76, 2.84, 30.27], [1.74, 8.07, 30.24], [-0.69, 8.8, 29.14], [-0.7, 1.76, 28.19], [0.92, 6.92, 28.0], [-2.36, 6.89, 28.01], [-3.15, 4.29, 27.92], [1.77, 4.3, 28.02], [-0.64, 4.99, 26.94], [-0.79, 8.57, 25.9], [0.77, 2.89, 25.91], [-2.07, 2.96, 25.82], [1.63, 5.74, 25.73], [-2.9, 5.67, 25.69]], "relaxed_positions_A": [[0.73, 2.26, 7.1], [2.23, 2.62, 7.51], [2.81, 4.1, 7.62], [-1.67, 6.68, 8.26], [0.03, 6.9, 8.5], [2.43, 5.22, 8.78], [-4.1, 5.41, 9.07], [0.22, 2.77, 9.73], [-0.0, 9.53, 10.18], [3.17, 4.71, 10.24], [0.75, 4.51, 11.72], [2.42, 4.88, 11.79], [-2.17, 6.39, 12.32], [3.17, 3.77, 12.88], [-0.0, 9.22, 13.19], [-2.43, 7.55, 13.43], [0.75, 2.56, 13.75], [0.25, 5.16, 14.31], [-0.0, 6.67, 14.84], [-1.68, 7.06, 14.91], [0.75, 1.61, 16.38], [-2.43, 7.21, 16.45], [2.68, 3.5, 16.98], [-1.68, 6.1, 17.54], [-0.0, 6.34, 17.86], [2.42, 4.66, 18.1], [0.75, 4.89, 18.41], [0.25, 2.27, 18.98], [-0.0, 9.0, 19.52], [3.18, 4.2, 19.59], [0.76, 3.9, 21.02], [2.42, 4.3, 21.14], [-2.13, 5.78, 21.67], [-1.66, 8.39, 22.19], [-0.01, 8.65, 22.54], [-2.38, 6.94, 22.78], [0.77, 1.93, 23.01], [0.26, 4.53, 23.53], [-0.01, 5.99, 24.17], [-1.61, 6.55, 24.26], [0.73, 7.48, 7.1], [2.23, 7.84, 7.51], [-2.03, 4.1, 7.62], [3.18, 6.68, 8.26], [0.03, 1.68, 8.5], [-2.42, 5.22, 8.78], [0.75, 5.41, 9.07], [0.22, 7.99, 9.73], [-0.0, 4.31, 10.18], [-1.68, 4.71, 10.24], [-4.1, 4.51, 11.72], [-2.43, 4.88, 11.79], [2.68, 6.39, 12.32], [-1.68, 3.77, 12.88], [-0.0, 4.01, 13.19], [2.42, 7.55, 13.43], [0.75, 7.78, 13.75], [-4.59, 5.16, 14.31], [-0.0, 1.45, 14.84], [-1.68, 1.84, 14.91], [0.75, 6.82, 16.38], [2.42, 7.21, 16.45], [-2.17, 3.5, 16.98], [3.17, 6.1, 17.54], [-0.0, 1.12, 17.86], [-2.43, 4.66, 18.1], [-4.1, 4.89, 18.41], [0.25, 7.49, 18.98], [-0.0, 3.78, 19.49], [-1.68, 4.15, 19.57], [0.75, 9.15, 21.08], [-2.41, 4.28, 21.12], [2.65, 5.77, 21.79], [-1.67, 3.15, 22.19], [0.0, 3.36, 22.45], [2.45, 6.96, 22.88], [0.76, 7.22, 23.16], [0.09, 9.79, 23.74], [0.07, 0.97, 24.3], [3.22, 6.58, 24.39], [-0.68, 3.23, 37.73], [-0.69, 6.27, 36.95], [0.89, 1.24, 36.93], [2.59, 6.46, 36.93], [1.75, 3.84, 37.01], [-3.12, 3.85, 37.0], [-0.68, 9.7, 35.9], [-0.69, 2.56, 34.67], [0.93, 7.8, 34.79], [-2.31, 7.8, 34.79], [-3.11, 5.21, 34.74], [1.74, 5.21, 34.74], [-0.69, 5.95, 33.62], [-0.69, 9.27, 32.52], [0.93, 4.05, 32.52], [-2.3, 4.05, 32.52], [1.74, 6.66, 32.52], [-3.11, 6.66, 32.52], [-0.69, 2.15, 31.39], [-0.69, 5.5, 30.29], [-3.86, 5.46, 30.27], [2.51, 5.47, 30.29], [1.79, 2.85, 30.31], [1.72, 8.09, 30.26], [-0.68, 8.83, 29.16], [-0.68, 1.77, 28.22], [0.93, 6.9, 28.04], [-2.35, 6.9, 28.03], [-3.14, 4.29, 27.94], [1.73, 4.29, 28.05], [-0.65, 5.01, 26.92], [-0.77, 8.55, 25.9], [0.79, 2.9, 25.94], [-2.04, 2.95, 25.85], [1.65, 5.75, 25.76], [-2.9, 5.65, 25.7]], "largest_force_eV_per_A": 0.016}, "run_times": ["structure search with the learned potential PET-MAD and D3 (116 atoms): 340 s on 16 vCPUs (AMD EPYC).", "r²SCAN+rVV10 potentials and edges of a bulk crystal in our DFT code (10 atoms): 12 s on 16 vCPUs (AMD EPYC).", "HSE06 band edges of a bulk crystal in our DFT code (10 atoms): 7 s on 16 vCPUs (AMD EPYC).", "r²SCAN+rVV10 relaxation of a slab in our DFT code, 5 runs (36 to 116 atoms): 27 to 165 s each on 16 vCPUs (AMD EPYC).", "r²SCAN+rVV10 single point of a slab in our DFT code, 5 runs (36 to 116 atoms): 49 to 326 s each on 16 vCPUs (AMD EPYC, Intel Xeon)."]}